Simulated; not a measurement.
{"film": "amorphous In–Ga–Zn oxide (In:Ga:Zn = 1:4:1)", "defect": "an added N₂ molecule", "series": "N₂ molecules in amorphous In–Ga–Zn oxide (In:Ga:Zn = 1:4:1), from site to site", "method": "Plane-wave PAW DFT in our DFT code, at the one k-point (¼, ¼, ¼) and at the film's own fixed lattice. r²SCAN found the structures, with the middle of a smooth cutoff at 330 eV in the searches and then at 540 eV. HSE06, DD-PBE0 and HISS are single points at those structures, at 510 eV. DD-PBE0 has 1/ε∞ = 0.294 of exact exchange, by the film's calculated ε∞, and HISS is a double range-separated hybrid. An even number of electrons was relaxed without spin, and then tested for a lower magnetic state in r²SCAN, but not in the hybrids. \"HSE06, relaxed\" is no single point, but has each structure converged again in HSE06. At each charge DFT relaxed starting structures about the site. Where a first round of those gave a form of the wanted sort, with an even number of electrons, a learned potential proposed more. The lowest form of that sort was taken, which needn't be the lowest in the cell. Where hops were searched, it then settled, step by step, into any lower minimum that it reaches with its charge kept, either over less than 0.2 eV or, if that minimum is no hop away, by a way no higher than its lowest hop. The film wasn't annealed about it. Only whole, neutral N₂ was searched. The first starts lay within about 3.5 Å of the chosen O, and were followed wherever they relaxed to. No dispersion correction was added, which would lower a molecule's energy in the film. Its turning and rattling are treated as harmonic vibrations, which is crude in a wide void. A hop moves the defect by over 1.5 Å, or changes which anions are bonded to each other. It keeps its charge all the way, and in r²SCAN has a barrier back of at least 0.15 eV. Ways on which the charge leaves for a band weren't aimed at, and don't count. A hop may only cross the void that it's in, and leaving that can take several times as much, so the lowest doesn't show how mobile it is. It starts beside its cell's widest void, so the barriers to leaving that are probably higher than those between narrower places. A hop's barrier is r²SCAN's highest saddle over the start, with no zero-point energy or correction for images. Where it has several, those within 0.1 eV of that one were tested too, and some lower ones, as where its prefactor is large. Its rate adds the waiting time over any of them that lengthens the wait by a quarter or more in some method. An untested one may still be the slowest. A rate is along that one way, and counts no time in any minimum but the start. A hop's end may fall further. A single hop may be undone, so these aren't the activation energies of diffusion. Climbing-image nudged elastic bands (NEBs) ran towards the likeliest neighbouring minima. A saddle was sought at each hump, and any that converged was relaxed down both sides, until saddles, or NEBs with no hump, joined the two ends, or a few rounds had run. The lowest hops found are given, with each sort of end in turn. Rates are from harmonic transition-state theory with quantum modes and no thermal expansion, times Skodje and Truhlar's tunnelling factor for a parabolic barrier. A prefactor is one saddle's rate divided by exp(−barrier/kT), so it includes the zero-point energy, which the barrier leaves out. Every method's rate has r²SCAN's prefactor, in which any other mode within 15 cm⁻¹ of zero counts as 15. The modes are the whole cell's, at the lower cutoff. Structures and charges are r²SCAN's. A way that was still unjoined after a few rounds of NEBs was dropped, unless those put it under every joined hop, in which case more were run. In, Ga and Zn count as bonded to O, F or N within 2.65, 2.35 and 2.5 Å, and to Cl within 0.35 more. Two anions are bonded within 2.1 Å, or 2.3 with Cl. A metal's count of O leaves out an added O₂. Its bond to O is broken or made if it passes that length by 0.15 Å on both sides.", "film's_making": "The film is modelled by 8 cubic, periodic and stoichiometric cells of 174 atoms, with no surface and no hydrogen of their own. A learned potential cooled each from a melt, at 10 K/ps from 1,900 to 700 K, at no pressure. r²SCAN relaxed the cells to zero pressure, though a cube keeps a shear stress of about 1 GPa, and aged them: it put a vacancy (neutral, and +2) or a proton at each O, or a hydride beside each metal atom, relaxed, undid that and relaxed again, and kept any form that was over 0.04 eV lower with no O–O or metal–metal bond. A wider search can still find lower ones. A sputtered or ALD film isn't made so, and its structure may differ.", "known_errors": "At 14 sites of seven such defects in two compositions, r²SCAN's search was repeated with about twice the starts and paths. Two, of F and Cl in an O's place, found lower starts and hadn't ended. Of the others' 14 lowest barriers, eight stayed within 0.05 eV, and six fell, by 3 to 23%, so a lower hop is often missed. Converged again in cells four times as large, in r²SCAN at the lower cutoff, 13 barriers moved by 0.06 eV (root mean square; 4% of their mean), and one of them by about 20%. Another, which moves 26 atoms, didn't converge there. At the same structures, 94 r²SCAN barriers, none of them O₂'s, differed in VASP by 0.05 eV (root mean square; 4% of their mean), and the oxide ion's by 9%. Against the RPA at the same structures, 131 barriers of F, Cl, N₂ and the oxide ion differed by 8% in r²SCAN, 4% in HSE06, 5% in DD-PBE0 and 14% in HISS (root mean squares, over their mean of 1.3 eV). These defects' prefactors weren't tested, and nor was the harmonic approximation.", "lab_check": "We know of no measured barrier or rate that is surely this defect's, so these values are unchecked.", "cell": {"atoms": "In12 Ga48 Zn12 O102", "side_Å": 12.89, "film's_density_g/cm³": 5.53}, "site": "cell 7, site 104, an O that was chosen beside its cell's widest void", "charges": [{"charge": "0", "start": {"it_is": "an N₂ molecule", "bonds": ["N–N at 1.096 Å"], "its_anions": [{"atom": "N", "its_metals_(and_how_many_O_each_has)": "none", "Bader_charge_e": -0.08}, {"atom": "N", "its_metals_(and_how_many_O_each_has)": "none", "Bader_charge_e": -0.02}]}, "search": "12 relaxations at neighbouring places, 16 NEBs and 6 saddles, some of which may be the same", "hops": [{"hop": "N₂ moves to another place", "its_move_Å": 5.1, "saddles_on_the_way": 2, "film's_change": {"furthest_move": "N by 5.11 Å", "move_over_0.5_Å": "2 N, 2 Zn and 1 O", "bonds_broken": "1 Ga–O and 2 Zn–O", "bonds_made": "1 Zn–O"}, "saddle": {"its_unstable_mode_moves_most": "N", "bonds": ["N–N at 1.101 Å"], "its_anions": [{"atom": "N", "its_metals_(and_how_many_O_each_has)": "Zn at 2.46 Å (4 O)", "Bader_charge_e": -0.06}, {"atom": "N", "its_metals_(and_how_many_O_each_has)": "In at 2.56 Å (5 O)", "Bader_charge_e": -0.07}], "atoms_within_3.5_Å_of_the_moving_N_xyz": "N 0.00 0.00 0.00; N -0.64 0.83 -0.33; O -0.74 0.73 2.29; O -2.07 -1.32 -0.62; Ga 1.00 1.32 1.93; O 0.35 0.70 -2.42; In -1.98 -0.85 1.39; Zn -1.21 -0.50 -2.32; O 1.59 2.13 0.30; Ga 1.79 1.49 -1.46; O 2.08 -0.17 2.22; O 1.90 -2.48 0.51; Zn 1.25 -1.89 2.22; O -0.62 -2.51 1.94; O 1.52 -1.89 -2.20; Zn 2.91 -1.44 -0.81", "imaginary_wavenumber_cm⁻¹": 135}, "end": {"it_is": "an N₂ molecule", "bonds": ["N–N at 1.096 Å"], "its_anions": [{"atom": "N", "its_metals_(and_how_many_O_each_has)": "none", "Bader_charge_e": -0.13}, {"atom": "N", "its_metals_(and_how_many_O_each_has)": "none", "Bader_charge_e": -0.02}]}, "end_over_the_start_eV": {"r²SCAN": 0.73, "HSE06": 0.75, "DD-PBE0": 0.74, "HISS": 0.72}, "barrier_eV": {"r²SCAN": 1.91, "HSE06": 1.95, "DD-PBE0": 1.96, "HISS": 2.01}, "barrier's_range_across_methods": {"eV": 0.1, "percent_of_their_mean": 5}, "zero-point_change_eV": -0.01, "rates": {"100 °C": {"prefactor_THz": 4.8, "log10_of_the_rate_per_second": {"r²SCAN": -13.1, "HSE06": -13.6, "DD-PBE0": -13.8, "HISS": -14.5}, "range_in_decades": 1.4}, "250 °C": {"prefactor_THz": 4.8, "log10_of_the_rate_per_second": {"r²SCAN": -5.7, "HSE06": -6.1, "DD-PBE0": -6.2, "HISS": -6.7}, "range_in_decades": 1.0}, "400 °C": {"prefactor_THz": 4.7, "log10_of_the_rate_per_second": {"r²SCAN": -1.6, "HSE06": -1.9, "DD-PBE0": -2.0, "HISS": -2.4}, "range_in_decades": 0.8}}, "notes": ["At the end, relaxing in HSE06 led to another structure, with a move of 0.6 Å, so that has no value."]}], "barriers_of_the_other_hops_that_were_found,_in_r²SCAN_at_the_lower_cutoff_eV": [2.82], "notes": ["At the start, relaxing in HSE06 led to another structure, with a move of 0.6 Å, so that has no value."]}], "note_on_the_runs": "A run of rough relaxations has up to four, with the time of all and the steps of the longest.", "run_times": ["rough r²SCAN relaxations of a search, in our DFT code, 3 runs (176 atoms): 689 to 999 s each on 4 vCPUs (AMD EPYC, AMD EPYC 9755).", "rough r²SCAN bands, with their saddles and descents, in our DFT code, 16 runs (176 atoms): 188 to 4,819 s each on 4 vCPUs (AMD EPYC, AMD EPYC 9755, Intel Xeon).", "r²SCAN saddle search and single point, in our DFT code (176 atoms): 204 s on 8 vCPUs (AMD EPYC).", "single points in HSE06, DD-PBE0, HISS, with the search for lower states, in our DFT code (176 atoms): 40 s on one H100.", "HSE06 saddle search and single point, in our DFT code (176 atoms): 30 s on one H100.", "r²SCAN relaxation and single point, in our DFT code (176 atoms): 319 s on 8 vCPUs (AMD EPYC 9755).", "single points in HSE06, DD-PBE0, HISS, with the search for lower states, in our DFT code (176 atoms): 1,373 s on 16 vCPUs (Intel Xeon 6975P-C).", "HSE06 relaxation and single point, in our DFT code (176 atoms): 863 s on 16 vCPUs (AMD EPYC 9755).", "the whole cell's rough r²SCAN force constants, by finite differences, in our DFT code, 2 runs (176 atoms): 12,142 to 13,828 s each on 4 vCPUs (AMD EPYC)."]}